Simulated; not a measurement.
{"material": "Pnma Sb₂Se₃(100) on I-4 Cu₂ZnGeTe₄(001)", "family": "junctions of semiconductors and insulators", "design": {"substrate": "Cu2ZnGeTe4", "film": "Sb2Se3", "fit": 1}, "method": "One abrupt interface between two stoichiometric slabs in vacuum, at 0 K, with the film strained to the substrate. Indices are on the axes of each space group's standard setting. Each crystal was relaxed beforehand in r²SCAN+rVV10 in VASP. The learned potential PET-MAD ranked its faces and endings, and with D3 chose the arrangement, and but for magnetic metals and some other magnets set the film's thinning and inner displacements and each slab's far face, which DFT holds as they are. r²SCAN+rVV10 in our DFT code (PAW, 480 eV, dipole correction) relaxed up to 6 Å on each side of the interface, and the same atoms of each slab alone, for up to three pairs of endings. The values are those of the pair with the highest work of separation less the cost of its two cuts, which is the potential's less what the bare slabs gain in DFT. Band edges are those of the unstrained bulk crystals in HSE06, plus any spin–orbit shift from r²SCAN in VASP, lined up by the atoms' potentials in each slab's middle, and followed to the interface along any field there.", "check_against_measurements": {"summary": "The valence offsets were compared with published measurements on 103 pairs, whatever face was measured, and the conduction offsets on 40, many of them derived from measured gaps. They were 0.91 and 0.93 eV off (root mean square). Half of the valence offsets were within 0.38 eV, but 19 missed by over 1 eV, and the worst by 3.9 eV. Sorted afterwards, those with a face that is said to be made neutral by a partly filled plane, or with a warning of a field, did no better than predicting no change, and those with a gap of over 6 eV were about 1.2 eV off. The work and the dipole are unchecked. About a fifth of the library was added after this comparison: most of its magnets, ordered alloys and semimetals, every crystal of over 24 atoms, and those with Pr, Nd or a noble gas.", "properties": {"valence offset": {"bar": "missed, with a mean error in a change of 0.92 eV, against a bar of 0.35 and 1.76 for predicting no change", "least_change_taken_as_resolved": "0.95 eV"}, "conduction offset": {"bar": "missed, with a mean error in a change of 0.70 eV, against a bar of 0.35 and 1.42 for predicting no change", "least_change_taken_as_resolved": "0.95 eV"}}}, "warnings": ["Spin–orbit coupling may close or invert Cu₂ZnGeTe₄'s gap, which these edges don't allow for, so they may be out by a few tenths of an eV.", "Nothing tests how far the two crystals would react in time, or whether this interface could be grown. Other faces, endings or oxygen contents can give very different values."], "caution": "Some of these results are doubtful; see the notes after them.", "substrate": {"formula": "Cu2ZnGeTe4", "space_group": "I-4", "lattice_lengths_A": [5.994, 5.994, 11.93], "face": "(001)", "cells_in_the_ending": 2, "outer_planes_before_relaxing": "CuGe, Te₄ at 1.5 Å, Cu₂Zn₂ at 3.0 Å", "on_the_relaxed_bare_face": "each element's outermost atom lies at a depth of 0.0 Å for Ge, 0.2 Å for Te, 0.5 Å for Cu and 1.8 Å for Zn", "hse06_gap_eV": 0.39, "r2scan_rvv10_gap_without_spin_orbit_coupling_eV": 0.04, "spin_orbit_coupling_included": true, "bare_ionisation_energy_eV": 5.51, "bare_electron_affinity_eV": 5.12}, "film": {"formula": "Sb2Se3", "space_group": "Pnma", "lattice_lengths_A": [11.993, 3.991, 11.636], "face": "(100)", "cells_in_the_ending": 1, "outer_planes_before_relaxing": "Se, SbSe at 0.9 Å, SbSe at 2.0 Å, SbSe at 3.0 Å", "on_the_relaxed_bare_face": "each element's outermost atom lies at a depth of 0.0 Å for Se and 0.8 Å for Sb", "note": "The lattice lengths are the unstrained crystal's, and the bare levels the strained film's.", "hse06_gap_eV": 1.34, "r2scan_rvv10_gap_without_spin_orbit_coupling_eV": 1.12, "spin_orbit_coupling_included": true, "bare_ionisation_energy_eV": 5.48, "bare_electron_affinity_eV": 4.14}, "fit": "3 cells of Sb₂Se₃(100) on 4 of Cu₂ZnGeTe₄(001), with [001] along [010], in 143.7 Å² and 248 atoms; the film is strained by +3.0% and +0.1% in the plane and −1.0% along its normal", "values": {"valence_offset_eV": -1.04, "conduction_offset_eV": -0.09, "work_of_separation_J_per_m2": 0.3, "shortest_distance_across_A": 2.42, "interface_dipole_eV": -1.06, "alignment": "between types I and II, as the two conduction edges are nearly level"}, "standard_errors": {}, "definitions": {"valence_offset_eV": "The film's valence edge less the substrate's.", "conduction_offset_eV": "The film's conduction edge less the substrate's.", "work_of_separation_J_per_m2": "The energy to part the interface into two relaxed slabs, with the film still strained.", "shortest_distance_across_A": "The shortest distance between an atom of the substrate and one of the film.", "interface_dipole_eV": "How far joining raises the film's levels against the substrate's, from where a common vacuum level puts them."}, "search": ["the learned potential PET-MAD, with D3's dispersion, relaxed 32 placings, and has a work of separation of 0.33 J/m² for this one", "Cu₂ZnGeTe₄(001) is made neutral by a partly filled outer plane, and ends, before relaxing and in 2 cells of its face, in CuGe, Te₄ at 1.5 Å, Cu₂Zn₂ at 3.0 Å", "Sb₂Se₃ ends, before relaxing and in one cell of its face, in Se, SbSe at 0.9 Å, SbSe at 2.0 Å, SbSe at 3.0 Å"], "other_endings": [], "bonding": "shortest distance across 2.42 Å (Se–Cu, the film's atom first); contacts within 1.17 times their covalent radii and 0.7 Å of both atoms' shortest: Se–Cu 0.7 per nm² at 2.42 Å, Se–Ge 0.7 per nm² at 2.56 Å, Se–Te 0.7 per nm² at 2.70 Å, Sb–Ge 0.7 per nm² at 2.89 Å, Sb–Te 0.7 per nm² at 3.24 Å", "structure": {"cell_A": [[0.0, 11.987, 0.0], [-11.987, 0.0, 0.0], [0.0, 0.0, 60.48]], "symbols": "Cu Ge Te Te Te Te Cu Zn Cu Zn Te Te Te Te Cu Ge Cu Ge Te Te Te Te Cu Zn Cu Zn Te Te Te Te Cu Ge Cu Ge Te Te Te Te Cu Zn Cu Zn Te Te Te Te Cu Ge Cu Ge Te Te Te Te Cu Zn Cu Zn Te Te Te Te Cu Ge Cu Ge Te Te Te Te Cu Zn Cu Zn Te Te Te Te Cu Ge Cu Ge Te Te Te Te Cu Zn Cu Zn Te Te Te Te Cu Ge Cu Ge Te Te Te Te Cu Zn Cu Zn Te Te Te Te Cu Ge Cu Ge Te Te Te Te Cu Zn Cu Zn Te Te Te Te Cu Ge Se Sb Se Se Sb Sb Se Se Sb Se Se Sb Se Se Sb Sb Se Se Sb Se Se Sb Se Se Sb Sb Se Se Sb Se Se Sb Se Se Sb Sb Se Se Sb Se Se Sb Se Se Sb Sb Se Se Sb Se Se Sb Se Se Sb Sb Se Se Sb Se Se Sb Se Se Sb Sb Se Se Sb Se Se Sb Se Se Sb Sb Se Se Sb Se Se Sb Se Se Sb Sb Se Se Sb Se Se Sb Se Se Sb Sb Se Se Sb Se Se Sb Se Se Sb Sb Se Se Sb Se Se Sb Se Se Sb Sb Se Se Sb Se", "substrate_atoms": 128, "positions_from_the_learned_potential_A": [[-8.35, 6.53, 8.1], [-10.62, 9.97, 6.98], [-4.9, 8.08, 7.3], [-7.34, 4.33, 7.29], [-10.56, 7.29, 7.09], [-1.07, 3.93, 7.31], [-3.03, 9.01, 8.8], [-11.93, 0.18, 8.79], [-3.08, 2.95, 8.72], [-0.08, 5.89, 8.81], [-1.58, 1.62, 10.38], [-10.53, 10.46, 10.26], [-1.52, 7.54, 10.26], [-10.46, 4.44, 10.35], [-11.99, 3.0, 11.83], [-3.0, 5.99, 11.83], [-11.99, 8.99, 11.83], [-8.99, 5.99, 11.83], [-1.43, 10.49, 13.33], [-10.56, 1.49, 13.33], [-1.43, 4.5, 13.33], [-10.56, 7.49, 13.33], [-0.0, 0.0, 14.81], [-3.0, 8.99, 14.81], [0.0, 5.99, 14.81], [-3.0, 3.0, 14.81], [-10.49, 4.56, 16.28], [-1.49, 7.43, 16.28], [-4.5, 4.56, 16.28], [-7.49, 7.43, 16.28], [-8.99, 5.99, 17.79], [-0.0, 8.99, 17.79], [-3.0, 5.99, 17.79], [-0.0, 3.0, 17.79], [-4.43, 7.5, 19.3], [-7.56, 4.49, 19.3], [-10.42, 7.5, 19.3], [-1.56, 4.49, 19.3], [-8.99, 3.0, 20.77], [-0.0, 0.0, 20.77], [-8.99, 8.99, 20.77], [0.0, 5.99, 20.77], [-1.5, 1.56, 22.25], [-10.48, 10.42, 22.25], [-1.5, 7.56, 22.25], [-10.48, 4.43, 22.25], [0.0, 3.0, 23.76], [-3.0, 5.99, 23.76], [-0.0, 8.99, 23.76], [-8.99, 5.99, 23.76], [-1.39, 10.51, 25.3], [-10.54, 1.5, 25.27], [-1.52, 4.42, 25.27], [-10.63, 7.45, 25.19], [-11.97, 0.08, 26.82], [-8.93, 2.89, 26.83], [-11.96, 5.88, 26.67], [-9.13, 8.95, 26.68], [-10.27, 4.7, 28.15], [-1.74, 7.08, 28.11], [-4.87, 4.22, 28.2], [-7.25, 7.62, 27.85], [-2.67, 4.99, 29.28], [-0.51, 3.89, 29.25], [-2.36, 0.53, 8.1], [-4.63, 3.98, 6.98], [-10.9, 2.09, 7.3], [-1.35, 10.32, 7.29], [-4.57, 1.3, 7.09], [-7.07, 9.92, 7.31], [-9.02, 3.02, 8.8], [-5.93, 6.18, 8.79], [-9.07, 8.94, 8.72], [-6.07, 11.88, 8.81], [-7.57, 7.61, 10.38], [-4.54, 4.47, 10.26], [-7.52, 1.54, 10.26], [-4.47, 10.44, 10.35], [-5.99, 8.99, 11.83], [-8.99, 0.0, 11.83], [-5.99, 3.0, 11.83], [-3.0, 0.0, 11.83], [-7.43, 4.5, 13.33], [-4.56, 7.49, 13.33], [-7.43, 10.49, 13.33], [-4.56, 1.49, 13.33], [-5.99, 5.99, 14.81], [-8.99, 3.0, 14.81], [-5.99, 0.0, 14.81], [-8.99, 8.99, 14.81], [-4.5, 10.56, 16.28], [-7.49, 1.43, 16.28], [-10.49, 10.56, 16.28], [-1.49, 1.43, 16.28], [-3.0, 0.0, 17.79], [-5.99, 3.0, 17.79], [-8.99, 0.0, 17.79], [-5.99, 8.99, 17.79], [-10.42, 1.5, 19.3], [-1.56, 10.48, 19.3], [-4.43, 1.5, 19.3], [-7.56, 10.48, 19.3], [-3.0, 8.99, 20.77], [-5.99, 5.99, 20.77], [-3.0, 3.0, 20.77], [-5.99, 0.0, 20.77], [-7.5, 7.56, 22.25], [-4.49, 4.43, 22.25], [-7.5, 1.56, 22.25], [-4.49, 10.42, 22.25], [-5.99, 8.99, 23.76], [-8.99, 0.0, 23.76], [-5.99, 3.0, 23.76], [-3.0, 0.0, 23.76], [-7.45, 4.47, 25.23], [-4.53, 7.52, 25.26], [-7.47, 10.47, 25.23], [-4.62, 1.42, 25.29], [-5.86, 5.88, 26.6], [-3.04, 9.07, 26.81], [-6.13, 11.95, 26.93], [-3.07, 2.86, 26.9], [-4.18, 10.77, 28.41], [-7.17, 1.81, 28.43], [-10.6, 10.43, 28.27], [-1.38, 1.51, 28.41], [-8.37, 11.57, 28.05], [-6.66, 10.03, 28.73], [-11.19, 1.46, 53.5], [-9.2, 3.2, 52.67], [-9.19, 10.35, 52.74], [-11.19, 5.28, 51.61], [-11.19, 11.6, 51.51], [-9.2, 7.58, 50.59], [-9.19, 2.26, 50.29], [-11.19, 9.05, 49.52], [-11.19, 4.18, 49.28], [-9.2, 6.02, 48.47], [-11.19, 0.03, 47.52], [-9.21, 10.19, 46.74], [-9.2, 3.04, 46.54], [-11.19, 8.24, 45.68], [-11.2, 1.66, 45.41], [-9.21, 5.82, 44.63], [-9.21, 11.24, 44.36], [-11.21, 4.44, 43.51], [-11.19, 9.29, 43.31], [-9.22, 7.46, 42.53], [-11.22, 1.46, 41.57], [-9.2, 3.29, 40.8], [-9.21, 10.44, 40.6], [-11.21, 5.24, 39.74], [-11.21, 11.82, 39.47], [-9.2, 7.65, 38.7], [-9.19, 2.25, 38.42], [-11.2, 9.04, 37.58], [-11.22, 4.19, 37.37], [-9.2, 6.02, 36.6], [-11.1, 11.95, 35.68], [-9.26, 10.15, 34.85], [-9.21, 3.06, 34.58], [-11.24, 8.33, 33.78], [-11.11, 1.44, 33.5], [-8.98, 6.06, 32.79], [-9.1, 11.23, 32.45], [-11.39, 3.89, 31.49], [-11.09, 9.45, 31.32], [-9.29, 7.57, 30.61], [-7.2, 1.46, 53.5], [-5.2, 3.2, 52.67], [-5.2, 10.35, 52.74], [-7.19, 5.28, 51.61], [-7.2, 11.6, 51.51], [-5.2, 7.58, 50.59], [-5.2, 2.26, 50.29], [-7.2, 9.05, 49.52], [-7.2, 4.18, 49.28], [-5.2, 6.02, 48.47], [-7.2, 0.03, 47.52], [-5.21, 10.19, 46.74], [-5.21, 3.04, 46.54], [-7.2, 8.24, 45.68], [-7.2, 1.66, 45.41], [-5.22, 5.82, 44.63], [-5.22, 11.24, 44.36], [-7.21, 4.44, 43.51], [-7.2, 9.29, 43.31], [-5.23, 7.46, 42.53], [-7.22, 1.46, 41.57], [-5.2, 3.29, 40.8], [-5.21, 10.44, 40.6], [-7.22, 5.24, 39.74], [-7.21, 11.82, 39.47], [-5.21, 7.65, 38.7], [-5.2, 2.25, 38.42], [-7.21, 9.04, 37.58], [-7.22, 4.19, 37.37], [-5.2, 6.02, 36.6], [-7.2, 0.06, 35.6], [-5.19, 10.26, 34.91], [-5.21, 3.11, 34.59], [-7.27, 7.82, 33.87], [-7.21, 1.74, 33.53], [-5.18, 5.81, 32.77], [-5.24, 11.17, 32.45], [-7.16, 4.66, 31.5], [-7.12, 9.23, 31.44], [-5.05, 7.49, 30.68], [-3.2, 1.46, 53.5], [-1.21, 3.2, 52.67], [-1.2, 10.35, 52.74], [-3.2, 5.28, 51.61], [-3.2, 11.6, 51.51], [-1.2, 7.58, 50.59], [-1.2, 2.26, 50.29], [-3.2, 9.05, 49.52], [-3.2, 4.18, 49.28], [-1.2, 6.02, 48.47], [-3.2, 0.03, 47.52], [-1.22, 10.19, 46.74], [-1.21, 3.04, 46.54], [-3.2, 8.24, 45.68], [-3.21, 1.66, 45.41], [-1.22, 5.82, 44.63], [-1.22, 11.24, 44.36], [-3.21, 4.44, 43.51], [-3.2, 9.29, 43.31], [-1.23, 7.46, 42.53], [-3.22, 1.46, 41.57], [-1.2, 3.29, 40.8], [-1.21, 10.44, 40.6], [-3.22, 5.24, 39.74], [-3.21, 11.82, 39.47], [-1.21, 7.65, 38.7], [-1.2, 2.25, 38.42], [-3.21, 9.04, 37.58], [-3.23, 4.19, 37.37], [-1.2, 6.02, 36.6], [-3.32, 11.98, 35.67], [-1.18, 10.0, 34.78], [-1.26, 2.85, 34.66], [-3.11, 8.27, 33.82], [-3.31, 1.48, 33.51], [-1.2, 5.04, 32.96], [-1.22, 11.38, 32.55], [-3.24, 4.27, 31.5], [-3.19, 9.33, 31.43], [-1.09, 7.54, 30.64]], "relaxed_positions_A": [[-8.35, 6.53, 8.1], [-10.62, 9.97, 6.98], [-4.9, 8.08, 7.3], [-7.34, 4.33, 7.29], [-10.56, 7.29, 7.09], [-1.07, 3.93, 7.31], [-3.03, 9.01, 8.8], [-11.93, 0.18, 8.79], [-3.08, 2.95, 8.72], [-0.08, 5.89, 8.81], [-1.58, 1.62, 10.38], [-10.53, 10.46, 10.26], [-1.52, 7.54, 10.26], [-10.46, 4.44, 10.35], [-11.99, 3.0, 11.83], [-3.0, 5.99, 11.83], [-11.99, 8.99, 11.83], [-8.99, 5.99, 11.83], [-1.43, 10.49, 13.33], [-10.56, 1.49, 13.33], [-1.43, 4.5, 13.33], [-10.56, 7.49, 13.33], [0.0, 0.0, 14.81], [-3.0, 8.99, 14.81], [0.0, 5.99, 14.81], [-3.0, 3.0, 14.81], [-10.49, 4.56, 16.28], [-1.49, 7.43, 16.28], [-4.5, 4.56, 16.28], [-7.49, 7.43, 16.28], [-8.99, 5.99, 17.79], [0.0, 8.99, 17.79], [-3.0, 5.99, 17.79], [0.0, 3.0, 17.79], [-4.43, 7.5, 19.3], [-7.56, 4.49, 19.3], [-10.42, 7.5, 19.3], [-1.56, 4.49, 19.3], [-8.99, 3.0, 20.77], [0.0, 0.0, 20.77], [-8.99, 8.99, 20.77], [0.0, 5.99, 20.77], [-1.5, 1.56, 22.25], [-10.48, 10.42, 22.25], [-1.5, 7.56, 22.25], [-10.48, 4.43, 22.25], [0.0, 3.0, 23.76], [-3.0, 5.99, 23.76], [0.0, 8.99, 23.76], [-8.99, 5.99, 23.76], [-1.39, 10.5, 25.29], [-10.54, 1.5, 25.28], [-1.51, 4.4, 25.29], [-10.63, 7.47, 25.2], [-12.0, 0.07, 26.8], [-8.91, 2.87, 26.83], [-11.95, 5.88, 26.67], [-9.17, 8.97, 26.73], [-10.26, 4.68, 28.14], [-1.72, 7.09, 28.07], [-4.87, 4.27, 28.23], [-7.23, 7.67, 27.84], [-2.63, 5.01, 29.25], [-0.52, 3.88, 29.21], [-2.36, 0.53, 8.1], [-4.63, 3.98, 6.98], [-10.9, 2.09, 7.3], [-1.35, 10.32, 7.29], [-4.57, 1.3, 7.09], [-7.07, 9.92, 7.31], [-9.02, 3.02, 8.8], [-5.93, 6.18, 8.79], [-9.07, 8.94, 8.72], [-6.07, 11.88, 8.81], [-7.57, 7.61, 10.38], [-4.54, 4.47, 10.26], [-7.52, 1.54, 10.26], [-4.47, 10.44, 10.35], [-5.99, 8.99, 11.83], [-8.99, 0.0, 11.83], [-5.99, 3.0, 11.83], [-3.0, 0.0, 11.83], [-7.43, 4.5, 13.33], [-4.56, 7.49, 13.33], [-7.43, 10.49, 13.33], [-4.56, 1.49, 13.33], [-5.99, 5.99, 14.81], [-8.99, 3.0, 14.81], [-5.99, 0.0, 14.81], [-8.99, 8.99, 14.81], [-4.5, 10.56, 16.28], [-7.49, 1.43, 16.28], [-10.49, 10.56, 16.28], [-1.49, 1.43, 16.28], [-3.0, 0.0, 17.79], [-5.99, 3.0, 17.79], [-8.99, 0.0, 17.79], [-5.99, 8.99, 17.79], [-10.42, 1.5, 19.3], [-1.56, 10.48, 19.3], [-4.43, 1.5, 19.3], [-7.56, 10.48, 19.3], [-3.0, 8.99, 20.77], [-5.99, 5.99, 20.77], [-3.0, 3.0, 20.77], [-5.99, 0.0, 20.77], [-7.5, 7.56, 22.25], [-4.49, 4.43, 22.25], [-7.5, 1.56, 22.25], [-4.49, 10.42, 22.25], [-5.99, 8.99, 23.76], [-8.99, 0.0, 23.76], [-5.99, 3.0, 23.76], [-3.0, 0.0, 23.76], [-7.46, 4.47, 25.23], [-4.55, 7.49, 25.24], [-7.47, 10.46, 25.25], [-4.61, 1.45, 25.3], [-5.89, 5.87, 26.61], [-3.05, 9.05, 26.78], [-6.1, 11.98, 26.87], [-3.06, 2.88, 26.94], [-4.17, 10.78, 28.36], [-7.13, 1.82, 28.42], [-10.58, 10.5, 28.29], [-1.37, 1.48, 28.43], [-8.34, 11.59, 28.02], [-6.64, 10.06, 28.75], [-11.21, 1.44, 53.5], [-9.21, 3.18, 52.66], [-9.21, 10.33, 52.73], [-11.2, 5.26, 51.6], [-11.21, 11.58, 51.5], [-9.21, 7.56, 50.58], [-9.21, 2.24, 50.28], [-11.21, 9.02, 49.51], [-11.21, 4.16, 49.27], [-9.21, 6.0, 48.46], [-11.21, 0.01, 47.51], [-9.23, 10.17, 46.73], [-9.22, 3.02, 46.53], [-11.21, 8.22, 45.68], [-11.22, 1.64, 45.4], [-9.23, 5.8, 44.62], [-9.23, 11.22, 44.35], [-11.22, 4.42, 43.5], [-11.21, 9.27, 43.3], [-9.24, 7.44, 42.52], [-11.23, 1.44, 41.57], [-9.21, 3.27, 40.79], [-9.22, 10.42, 40.59], [-11.23, 5.22, 39.73], [-11.22, 11.8, 39.46], [-9.22, 7.63, 38.69], [-9.21, 2.23, 38.41], [-11.22, 9.02, 37.57], [-11.23, 4.17, 37.36], [-9.21, 6.0, 36.59], [-11.13, 11.97, 35.7], [-9.29, 10.16, 34.84], [-9.22, 3.04, 34.62], [-11.23, 8.34, 33.82], [-11.11, 1.45, 33.49], [-9.01, 6.07, 32.84], [-9.13, 11.23, 32.45], [-11.38, 3.93, 31.51], [-11.1, 9.41, 31.3], [-9.28, 7.51, 30.62], [-7.21, 1.44, 53.5], [-5.22, 3.18, 52.66], [-5.21, 10.33, 52.73], [-7.21, 5.26, 51.6], [-7.21, 11.58, 51.5], [-5.22, 7.56, 50.58], [-5.21, 2.24, 50.28], [-7.21, 9.02, 49.51], [-7.21, 4.16, 49.27], [-5.22, 6.0, 48.46], [-7.21, 0.01, 47.51], [-5.23, 10.17, 46.73], [-5.22, 3.02, 46.53], [-7.21, 8.22, 45.68], [-7.22, 1.64, 45.4], [-5.23, 5.8, 44.62], [-5.23, 11.22, 44.35], [-7.23, 4.42, 43.5], [-7.22, 9.27, 43.3], [-5.24, 7.44, 42.52], [-7.24, 1.44, 41.57], [-5.22, 3.27, 40.79], [-5.23, 10.42, 40.59], [-7.23, 5.22, 39.73], [-7.23, 11.8, 39.46], [-5.22, 7.63, 38.69], [-5.21, 2.23, 38.41], [-7.22, 9.02, 37.57], [-7.24, 4.17, 37.36], [-5.22, 6.0, 36.59], [-7.19, 0.08, 35.59], [-5.18, 10.29, 34.9], [-5.19, 3.09, 34.6], [-7.29, 7.83, 33.91], [-7.21, 1.76, 33.53], [-5.15, 5.75, 32.8], [-5.24, 11.17, 32.45], [-7.18, 4.62, 31.59], [-7.12, 9.16, 31.45], [-5.07, 7.45, 30.7], [-3.22, 1.44, 53.5], [-1.22, 3.18, 52.66], [-1.22, 10.33, 52.73], [-3.21, 5.26, 51.6], [-3.22, 11.58, 51.5], [-1.22, 7.56, 50.58], [-1.22, 2.24, 50.28], [-3.22, 9.02, 49.51], [-3.22, 4.16, 49.27], [-1.22, 6.0, 48.46], [-3.22, 0.01, 47.51], [-1.23, 10.17, 46.73], [-1.23, 3.02, 46.53], [-3.22, 8.22, 45.68], [-3.23, 1.64, 45.4], [-1.24, 5.8, 44.62], [-1.24, 11.22, 44.35], [-3.23, 4.42, 43.5], [-3.22, 9.27, 43.3], [-1.25, 7.44, 42.52], [-3.24, 1.44, 41.57], [-1.22, 3.27, 40.79], [-1.23, 10.42, 40.59], [-3.24, 5.22, 39.73], [-3.23, 11.8, 39.46], [-1.23, 7.63, 38.69], [-1.22, 2.23, 38.41], [-3.23, 9.02, 37.57], [-3.24, 4.17, 37.36], [-1.22, 6.0, 36.59], [-3.3, 12.02, 35.69], [-1.17, 10.01, 34.79], [-1.25, 2.84, 34.67], [-3.14, 8.29, 33.84], [-3.28, 1.45, 33.49], [-1.21, 5.05, 32.93], [-1.24, 11.36, 32.55], [-3.24, 4.28, 31.47], [-3.18, 9.28, 31.42], [-1.12, 7.5, 30.67]], "largest_force_eV_per_A": 0.04}, "notes_on_the_results": {"known_limit": "Our DFT code often warns that a k-mesh, which is shifted off Γ, lacks the crystal's symmetry. For 107 bulk crystals with that warning, the HSE06 gaps were within 0.1 eV of VASP's. Its effect on the slabs is untested. ", "warnings": ["Cu₂ZnGeTe₄'s bare levels, and so the dipole, are those of its partly filled plane, and may be far from a real surface's. So may the line-up, where the crystals hardly bond.", "The joined cell has rearranged, moving an atom of Cu in Cu₂ZnGeTe₄ by 1.9 Å, and another search could end elsewhere.", "Alone, the slab of Cu₂ZnGeTe₄ has rearranged, moving an atom of Cu by 1.8 Å. Its bare levels are that slab's, and the work is measured against it."]}, "run_times": ["structure search with the learned potential PET-MAD and D3 (248 atoms): 468 s on 16 vCPUs (AMD EPYC).", "r²SCAN+rVV10 potentials and edges of a bulk crystal in our DFT code, 2 runs (8 to 20 atoms): 10 to 27 s each on 16 vCPUs (AMD EPYC).", "HSE06 band edges of a bulk crystal in our DFT code, 2 runs (8 to 20 atoms): 16 to 43 s each on 16 vCPUs (AMD EPYC).", "r²SCAN+rVV10 relaxation of a slab in our DFT code (248 atoms): 780 s on 60 vCPUs (Intel Xeon).", "r²SCAN+rVV10 single point of a slab in our DFT code (248 atoms): 256 s on 60 vCPUs (Intel Xeon).", "r²SCAN+rVV10 relaxation of a slab in our DFT code, 2 runs (120 to 128 atoms): 211 to 283 s each on 16 vCPUs (Intel Xeon).", "r²SCAN+rVV10 single point of a slab in our DFT code, 2 runs (120 to 128 atoms): 123 to 161 s each on 16 vCPUs (Intel Xeon).", "r²SCAN+rVV10 relaxation of a slab in our DFT code, with no result as it stopped with an error, 2 runs: 289 to 382 s each on 16 vCPUs (AMD EPYC, Intel Xeon).", "r²SCAN+rVV10 single point of a slab in our DFT code, with no result as it stopped with an error, 2 runs: 1,059 to 1,122 s each on 16 vCPUs (Intel Xeon)."]}